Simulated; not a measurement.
{"formula": "Ca2Ni4Ga3Si", "space_group": "P-4m2", "property": "plasma frequency and Fermi velocity", "method": {"name": "r²SCAN", "program": "The DFT code and BoltzTraP2 26.3.1", "known_error": "In our tests on 28 metals, its plasma frequencies missed the measured ones by 13% in the median and were mostly too high, most of all in the magnets Fe and FeSn, at 1.7 and 2.6 times the measured."}, "notes": ["BoltzTraP2 interpolated the bands from 315 irreducible k-points. The sums over the Fermi surface are at 300 K, without spin–orbit coupling. The plasma frequency is Drude's, unscreened. All electrons are taken to have one mean free path λ, which isn't calculated. Correlations that make electrons heavier are left out.", "These are the figures of the magnetic order that is given, and can change much with that order."], "caution": "The crystal's structure or ground state is in some doubt; see the notes after the results.", "structure": {"cell": {"a": 4.065, "c": 9.709}, "sites": [["Ca", "2g", 0, 0.5, 0.2508], ["Ni", "1a", 0, 0, 0], ["Ni", "1b", 0.5, 0.5, 0], ["Ni", "2g", 0, 0.5, 0.6231], ["Ga", "1c", 0.5, 0.5, 0.5], ["Ga", "2g", 0, 0.5, 0.8721], ["Si", "1d", 0, 0, 0.5]], "relaxed_in": "r²SCAN", "starting_structure": "a guess, made by putting other elements into a known structure and scaling its cell"}, "values": {"plasma_frequency_eV": 4.28, "rms_fermi_velocity_1e5_m_per_s": 4.58, "resistivity_times_mean_free_path_1e-16_ohm_m2": 13.2, "lowest_plasma_frequency_eV": 3.28, "highest_plasma_frequency_eV": 4.7, "resistivity_times_mean_free_path_along_best_axis_1e-16_ohm_m2": 10.6, "resistivity_times_mean_free_path_along_worst_axis_1e-16_ohm_m2": 24.9, "spin_polarisation_of_current_percent": 18}, "ground_state": {"method": "r²SCAN", "program": "dft", "energy_above_hull_meV_per_atom": 69, "magnetic_order": "ferromagnetic", "kind_of_order_is_decided_in_this_method": false}, "notes_on_the_results": {"notes": ["The plasma frequency is 4.70 eV in the ab plane and 3.28 along c, with a root mean square of 4.28.", "The resistivity times λ is 10.6 × 10⁻¹⁶ Ω m² in the ab plane and 24.9 along c, with a harmonic mean of 13.2.", "The mean plasma frequency is 3.29 eV for the majority spin and 2.73 eV for the minority spin, which add in squares. In these sums the two spins have 0.28 and 0.26 states per eV and atom, with root-mean-square velocities of 4.87 and 4.23 × 10⁵ m/s. With one relaxation time, the current's spin polarisation is 18%, in favour of the majority spin.", "The remaining notes are on the crystal's structure and ground state.", "The magnetic order is undecided, since the lowest states are too close to rank with confidence. DFT often gives a metal weak moments that the real one lacks, so this one's may not be real."]}, "run_times": {"this_property": ["r²SCAN single point with band energies, 5 runs (10 atoms, 576 k-points, spin-polarised): from 22 s (bands at 56 k-points) to 64 s (bands at 320 k-points) on 16 vCPUs (AMD EPYC), summing to 3.5 min.", "BoltzTraP2, band interpolation and Boltzmann transport, 3 runs (10 atoms, 21 bands): from 8 s (56 irreducible k-points) to 14 s (315 irreducible k-points) on 4 vCPUs (AMD EPYC), summing to 31 s.", "Together these used 59 vCPU-minutes."]}}